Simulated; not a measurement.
{"series": "Selective deposition: each precursor on a layer of Si(nBu)(OH)₃ [butyltrihydroxysilane] on bare Ru(0001)", "what_changes": "the precursor", "about": "These values are gathered from the members' own records, and the series may have further members that aren't given here. A pair of members is compared in the methods that have both. The methods disagree on it if two put it in opposite orders, each by more than any stated margin, and it's otherwise too close to tell if one is within that margin. Signs are counted likewise. A percentage is null where the mean size is within the margin. Agreement between methods doesn't show that they're right.", "quantities": [{"quantity": "the whole precursor's adsorption energy on the full layer, in eV", "methods_and_checks": ["Plane-wave PAW DFT on slabs in the DFT code. Learned potentials proposed the structures, r²SCAN+rVV10 converged them, and any other method is a single point on those. Energies have no zero-point terms. Each member has the fastest of its searched reactions, by transition-state theory at 250 °C and 10 Pa, so the sort can change along the series. A product can fall back until its by-product leaves, or until a further step uses it up, which is assumed to take a second. An H atom that splits off an arriving molecule on a metal is assumed not to return. The layer is one packing in a small periodic cell, on an ideal slab, and a missing molecule repeats in every cell. A real layer has a range of gaps, and boundaries and dirt, and can spread aside to make room. A co-reactant can also change it, as by hydrolysing a silane's remaining ligands. So these numbers don't say whether a real film grows. No barrier in a layer has been checked against a measurement. Forty cases on layers were searched again, from another seed and with twice the effort. In r²SCAN+rVV10, 76 bound states moved by 0.06 eV on average (5% of the binding), and three were lower by 0.2 to 0.9 eV. 126 reactions' tops moved by 0.15 eV (13% of their mean distance from the gas's level): 12 were lower by 0.2 to 1.3 eV, and 14 higher by 0.2 to 1.0. So the fastest rate at 250 °C moved over a hundredfold on 17 of 75 faces. Both searches share their potentials and their rules for sites, and can miss the same path. These are calculated steps on ideal slabs, and no forecast of whether or where a film grows, even where the methods agree. A rule that we built on such steps called 22 of 50 published cases of selective deposition rightly (44%), where always saying “no selectivity” gets 25."], "members": [{"member": "Hf(NMe₂)₄ [tetrakis(dimethylamido)hafnium]", "r²SCAN+rVV10": -0.67, "rev-vdW-DF2": -0.58, "optB88-vdW": -0.87}, {"member": "HfCl₄ [hafnium tetrachloride]", "r²SCAN+rVV10": -0.37, "rev-vdW-DF2": -0.32, "optB88-vdW": -0.49}, {"member": "Ru(tmm)(CO)₃ [tricarbonyl(trimethylenemethane)ruthenium]", "r²SCAN+rVV10": -0.42, "rev-vdW-DF2": -0.33, "optB88-vdW": -0.54}]}, {"quantity": "the energy of the fastest reaction's top on the full layer, from the reactants, in eV", "methods_and_checks": ["Plane-wave PAW DFT on slabs in the DFT code. Learned potentials proposed the structures, r²SCAN+rVV10 converged them, and any other method is a single point on those. Energies have no zero-point terms. Each member has the fastest of its searched reactions, by transition-state theory at 250 °C and 10 Pa, so the sort can change along the series. A product can fall back until its by-product leaves, or until a further step uses it up, which is assumed to take a second. An H atom that splits off an arriving molecule on a metal is assumed not to return. The layer is one packing in a small periodic cell, on an ideal slab, and a missing molecule repeats in every cell. A real layer has a range of gaps, and boundaries and dirt, and can spread aside to make room. A co-reactant can also change it, as by hydrolysing a silane's remaining ligands. So these numbers don't say whether a real film grows. No barrier in a layer has been checked against a measurement. Forty cases on layers were searched again, from another seed and with twice the effort. In r²SCAN+rVV10, 76 bound states moved by 0.06 eV on average (5% of the binding), and three were lower by 0.2 to 0.9 eV. 126 reactions' tops moved by 0.15 eV (13% of their mean distance from the gas's level): 12 were lower by 0.2 to 1.3 eV, and 14 higher by 0.2 to 1.0. So the fastest rate at 250 °C moved over a hundredfold on 17 of 75 faces. Both searches share their potentials and their rules for sites, and can miss the same path. These are calculated steps on ideal slabs, and no forecast of whether or where a film grows, even where the methods agree. A rule that we built on such steps called 22 of 50 published cases of selective deposition rightly (44%), where always saying “no selectivity” gets 25."], "members": [{"member": "Hf(NMe₂)₄ [tetrakis(dimethylamido)hafnium]", "note": "[C₄H₁₁O₃Si]H* + Hf(NMe₂)₄ → [C₄H₁₁O₃Si]Hf(NMe₂)₃* + HNMe₂, where the inhibitor's group is in square brackets. Its product has no bond to the surface, and may desorb.", "r²SCAN+rVV10": 0.94, "rev-vdW-DF2": 1.18, "optB88-vdW": 0.73}, {"member": "HfCl₄ [hafnium tetrachloride]", "note": "HfCl₄ → HfCl₃* + Cl*. Its top is a constrained structure, and no saddle. Somewhere on its path inhibitors have moved across the face, with no barrier calculated for that. Somewhere on its path other bonds changed too, or an inhibitor was pushed up.", "r²SCAN+rVV10": 0.2, "rev-vdW-DF2": 0.39, "optB88-vdW": 0.03}, {"member": "Ru(tmm)(CO)₃ [tricarbonyl(trimethylenemethane)ruthenium]", "note": "Ru(tmm)(CO)₃ → C₇H₅O₃Ru* + H*, by C–H scission. Its top is a constrained structure, and no saddle. Somewhere on its path inhibitors have moved across the face, with no barrier calculated for that.", "r²SCAN+rVV10": 3.39, "rev-vdW-DF2": 3.9, "optB88-vdW": 3.82}]}, {"quantity": "the whole precursor's adsorption energy on the layer with one molecule missing, in eV", "methods_and_checks": ["Plane-wave PAW DFT on slabs in the DFT code. Learned potentials proposed the structures, r²SCAN+rVV10 converged them, and any other method is a single point on those. Energies have no zero-point terms. Each member has the fastest of its searched reactions, by transition-state theory at 250 °C and 10 Pa, so the sort can change along the series. A product can fall back until its by-product leaves, or until a further step uses it up, which is assumed to take a second. An H atom that splits off an arriving molecule on a metal is assumed not to return. The layer is one packing in a small periodic cell, on an ideal slab, and a missing molecule repeats in every cell. A real layer has a range of gaps, and boundaries and dirt, and can spread aside to make room. A co-reactant can also change it, as by hydrolysing a silane's remaining ligands. So these numbers don't say whether a real film grows. No barrier in a layer has been checked against a measurement. Forty cases on layers were searched again, from another seed and with twice the effort. In r²SCAN+rVV10, 76 bound states moved by 0.06 eV on average (5% of the binding), and three were lower by 0.2 to 0.9 eV. 126 reactions' tops moved by 0.15 eV (13% of their mean distance from the gas's level): 12 were lower by 0.2 to 1.3 eV, and 14 higher by 0.2 to 1.0. So the fastest rate at 250 °C moved over a hundredfold on 17 of 75 faces. Both searches share their potentials and their rules for sites, and can miss the same path. These are calculated steps on ideal slabs, and no forecast of whether or where a film grows, even where the methods agree. A rule that we built on such steps called 22 of 50 published cases of selective deposition rightly (44%), where always saying “no selectivity” gets 25."], "members": [{"member": "Hf(NMe₂)₄ [tetrakis(dimethylamido)hafnium]", "r²SCAN+rVV10": -0.63, "rev-vdW-DF2": -0.53, "optB88-vdW": -0.84}, {"member": "HfCl₄ [hafnium tetrachloride]", "note": "It binds more strongly beyond a barrier to its entry.", "r²SCAN+rVV10": -0.47, "rev-vdW-DF2": -0.35, "optB88-vdW": -0.58}, {"member": "Ru(tmm)(CO)₃ [tricarbonyl(trimethylenemethane)ruthenium]", "r²SCAN+rVV10": -0.56, "rev-vdW-DF2": -0.46, "optB88-vdW": -0.7}]}, {"quantity": "the energy of the fastest reaction's top on the layer with one molecule missing, from the reactants, in eV", "methods_and_checks": ["Plane-wave PAW DFT on slabs in the DFT code. Learned potentials proposed the structures, r²SCAN+rVV10 converged them, and any other method is a single point on those. Energies have no zero-point terms. Each member has the fastest of its searched reactions, by transition-state theory at 250 °C and 10 Pa, so the sort can change along the series. A product can fall back until its by-product leaves, or until a further step uses it up, which is assumed to take a second. An H atom that splits off an arriving molecule on a metal is assumed not to return. The layer is one packing in a small periodic cell, on an ideal slab, and a missing molecule repeats in every cell. A real layer has a range of gaps, and boundaries and dirt, and can spread aside to make room. A co-reactant can also change it, as by hydrolysing a silane's remaining ligands. So these numbers don't say whether a real film grows. No barrier in a layer has been checked against a measurement. Forty cases on layers were searched again, from another seed and with twice the effort. In r²SCAN+rVV10, 76 bound states moved by 0.06 eV on average (5% of the binding), and three were lower by 0.2 to 0.9 eV. 126 reactions' tops moved by 0.15 eV (13% of their mean distance from the gas's level): 12 were lower by 0.2 to 1.3 eV, and 14 higher by 0.2 to 1.0. So the fastest rate at 250 °C moved over a hundredfold on 17 of 75 faces. Both searches share their potentials and their rules for sites, and can miss the same path. These are calculated steps on ideal slabs, and no forecast of whether or where a film grows, even where the methods agree. A rule that we built on such steps called 22 of 50 published cases of selective deposition rightly (44%), where always saying “no selectivity” gets 25."], "members": [{"member": "Hf(NMe₂)₄ [tetrakis(dimethylamido)hafnium]", "note": "[C₄H₁₀O₃Si]H* + Hf(NMe₂)₄ → [C₄H₁₀O₃Si]Hf(NMe₂)₃* + HNMe₂, where the inhibitor's group is in square brackets. Its product has no bond to the surface, and may desorb. Somewhere on its path other bonds changed too, or an inhibitor was pushed up.", "r²SCAN+rVV10": 0.41, "rev-vdW-DF2": 0.49, "optB88-vdW": -0.05}, {"member": "HfCl₄ [hafnium tetrachloride]", "note": "HfCl₄ → HfCl₄*, between the inhibitors. Its top is a constrained structure, and no saddle. Somewhere on its path other bonds changed too, or an inhibitor was pushed up.", "r²SCAN+rVV10": 0.11, "rev-vdW-DF2": 0.59, "optB88-vdW": 0.34}, {"member": "Ru(tmm)(CO)₃ [tricarbonyl(trimethylenemethane)ruthenium]", "note": "Ru(tmm)(CO)₃ → C₇H₅O₃Ru* + H*, by C–H scission.", "r²SCAN+rVV10": 0.65, "rev-vdW-DF2": 1.15, "optB88-vdW": 0.99}]}]}